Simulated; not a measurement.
{"series": "Diffusion of V along grain boundaries of Rh (fcc)", "what_changes": "the boundary", "about": "These values are gathered from the members' own records, and the series may have further members that aren't given here. A pair of members is compared in the methods that have both. The methods disagree on it if two put it in opposite orders, each by more than any stated margin, and it's otherwise too close to tell if one is within that margin. Signs are counted likewise. A percentage is null where the mean size is within the margin. Agreement between methods doesn't show that they're right.", "quantities": [{"quantity": "activation energy in the easiest direction, in eV", "methods_and_checks": ["r²SCAN forms and saddles in the DFT code, from a learned potential's search, with the other methods as single points on those structures, scaled to their own lattices. They're at 0 K, with one defect in a small periodic cell. Each activation energy counts from the lowest state in its own cell, so a boundary that binds the mover can have a higher one than the crystal and still carry more. H, B, C, N and O were made to travel only as interstitials. This sort missed its lab check, of activation energies in metals. Differences between guests in one metal were off by 0.41 eV, or 148% of their measured size. Differences between metals' self-diffusion were off by 0.50 eV, or 54% of their measured size. Most guests' measurements are of the triple product, which includes segregation, and were compared with the route's top over the guest in the perfect crystal. The median of three of our higher-energy boundaries stood for a polycrystal. Each was taken in its easiest direction, though a real polycrystal needs the harder ones too."], "members": [{"member": "Σ11 (113)[1-10] symmetric tilt boundary", "r²SCAN": 2.48, "PBEsol": 2.7, "RPBE": 2.29}, {"member": "Σ5 (210)[001] symmetric tilt boundary", "r²SCAN": 1.76, "PBEsol": 1.9, "RPBE": 1.62}, {"member": "Σ5 (310)[001] symmetric tilt boundary", "note": "For V as an interstitial, or on a site beside an interstitial Rh atom, at the boundary: its highest hop along [001] moves 7 atoms at once, by 9.3 Å in all, in a cell only 9.7 Å wide, so its barrier may depend on that width.", "r²SCAN": 1.52, "PBEsol": 1.57, "RPBE": 1.38}], "agreement": {"margin": 0.05, "all methods": {"on_each_member's_sign": {"agree": 3, "disagree": 0}, "on_each_pair's_order": {"agree": 3, "disagree": 0}}, "PBEsol against r²SCAN": {"on_each_member's_sign": {"agree": 3, "disagree": 0}, "on_each_pair's_order": {"agree": 3, "disagree": 0}, "mean_difference": 0.137, "mean_absolute_difference_as_percent_of_the_mean_size": 7.1, "mean_absolute_difference_in_changes_between_members_as_percent_of_their_mean_size": 17.7}, "RPBE against r²SCAN": {"on_each_member's_sign": {"agree": 3, "disagree": 0}, "on_each_pair's_order": {"agree": 3, "disagree": 0}, "mean_difference": -0.157, "mean_absolute_difference_as_percent_of_the_mean_size": 8.2, "mean_absolute_difference_in_changes_between_members_as_percent_of_their_mean_size": 5.2}}}, {"quantity": "segregation energy of the lowest state, in eV (negative where it's bound)", "methods_and_checks": ["r²SCAN forms and saddles in the DFT code, from a learned potential's search, with the other methods as single points on those structures, scaled to their own lattices. They're at 0 K, with one defect in a small periodic cell. Each activation energy counts from the lowest state in its own cell, so a boundary that binds the mover can have a higher one than the crystal and still carry more. H, B, C, N and O were made to travel only as interstitials. This sort missed its lab check, of activation energies in metals. Differences between guests in one metal were off by 0.41 eV, or 148% of their measured size. Differences between metals' self-diffusion were off by 0.50 eV, or 54% of their measured size. Most guests' measurements are of the triple product, which includes segregation, and were compared with the route's top over the guest in the perfect crystal. The median of three of our higher-energy boundaries stood for a polycrystal. Each was taken in its easiest direction, though a real polycrystal needs the harder ones too."], "members": [{"member": "Σ11 (113)[1-10] symmetric tilt boundary", "r²SCAN": -0.04, "PBEsol": -0.04, "RPBE": -0.03}, {"member": "Σ5 (210)[001] symmetric tilt boundary", "r²SCAN": -0.2, "PBEsol": -0.21, "RPBE": -0.16}, {"member": "Σ5 (310)[001] symmetric tilt boundary", "note": "For V as an interstitial, or on a site beside an interstitial Rh atom, at the boundary: its highest hop along [001] moves 7 atoms at once, by 9.3 Å in all, in a cell only 9.7 Å wide, so its barrier may depend on that width.", "r²SCAN": -0.17, "PBEsol": -0.17, "RPBE": -0.16}], "agreement": {"margin": 0.05, "all methods": {"on_each_member's_sign": {"agree": 2, "disagree": 0, "too_close_to_tell": 1}, "on_each_pair's_order": {"agree": 2, "disagree": 0, "too_close_to_tell": 1}}, "PBEsol against r²SCAN": {"on_each_member's_sign": {"agree": 2, "disagree": 0, "too_close_to_tell": 1}, "on_each_pair's_order": {"agree": 2, "disagree": 0, "too_close_to_tell": 1}, "mean_difference": -0.00333, "mean_absolute_difference_as_percent_of_the_mean_size": 2.4, "mean_absolute_difference_in_changes_between_members_as_percent_of_their_mean_size": 6.2}, "RPBE against r²SCAN": {"on_each_member's_sign": {"agree": 2, "disagree": 0, "too_close_to_tell": 1}, "on_each_pair's_order": {"agree": 2, "disagree": 0, "too_close_to_tell": 1}, "mean_difference": 0.02, "mean_absolute_difference_as_percent_of_the_mean_size": 14.6, "mean_absolute_difference_in_changes_between_members_as_percent_of_their_mean_size": 18.8}}}, {"quantity": "activation energy in the easiest direction less the perfect crystal's, in eV", "methods_and_checks": ["r²SCAN forms and saddles in the DFT code, from a learned potential's search, with the other methods as single points on those structures, scaled to their own lattices. They're at 0 K, with one defect in a small periodic cell. Each activation energy counts from the lowest state in its own cell, so a boundary that binds the mover can have a higher one than the crystal and still carry more. H, B, C, N and O were made to travel only as interstitials. This sort missed its lab check, of activation energies in metals. Differences between guests in one metal were off by 0.41 eV, or 148% of their measured size. Differences between metals' self-diffusion were off by 0.50 eV, or 54% of their measured size. Most guests' measurements are of the triple product, which includes segregation, and were compared with the route's top over the guest in the perfect crystal. The median of three of our higher-energy boundaries stood for a polycrystal. Each was taken in its easiest direction, though a real polycrystal needs the harder ones too."], "members": [{"member": "Σ11 (113)[1-10] symmetric tilt boundary", "r²SCAN": -1.05, "PBEsol": -1.21, "RPBE": -1.0}, {"member": "Σ5 (210)[001] symmetric tilt boundary", "r²SCAN": -1.77, "PBEsol": -2.01, "RPBE": -1.67}, {"member": "Σ5 (310)[001] symmetric tilt boundary", "note": "For V as an interstitial, or on a site beside an interstitial Rh atom, at the boundary: its highest hop along [001] moves 7 atoms at once, by 9.3 Å in all, in a cell only 9.7 Å wide, so its barrier may depend on that width.", "r²SCAN": -2.01, "PBEsol": -2.34, "RPBE": -1.91}], "agreement": {"margin": 0.05, "all methods": {"on_each_member's_sign": {"agree": 3, "disagree": 0}, "on_each_pair's_order": {"agree": 3, "disagree": 0}}, "PBEsol against r²SCAN": {"on_each_member's_sign": {"agree": 3, "disagree": 0}, "on_each_pair's_order": {"agree": 3, "disagree": 0}, "mean_difference": -0.243, "mean_absolute_difference_as_percent_of_the_mean_size": 15.1, "mean_absolute_difference_in_changes_between_members_as_percent_of_their_mean_size": 17.7}, "RPBE against r²SCAN": {"on_each_member's_sign": {"agree": 3, "disagree": 0}, "on_each_pair's_order": {"agree": 3, "disagree": 0}, "mean_difference": 0.0833, "mean_absolute_difference_as_percent_of_the_mean_size": 5.2, "mean_absolute_difference_in_changes_between_members_as_percent_of_their_mean_size": 5.2}}}, {"quantity": "activation energy of that mover's dilute flux in the easiest direction less the perfect crystal's, in eV (with the segregation energy counted)", "methods_and_checks": ["r²SCAN forms and saddles in the DFT code, from a learned potential's search, with the other methods as single points on those structures, scaled to their own lattices. They're at 0 K, with one defect in a small periodic cell. Each activation energy counts from the lowest state in its own cell, so a boundary that binds the mover can have a higher one than the crystal and still carry more. H, B, C, N and O were made to travel only as interstitials. This sort missed its lab check, of activation energies in metals. Differences between guests in one metal were off by 0.41 eV, or 148% of their measured size. Differences between metals' self-diffusion were off by 0.50 eV, or 54% of their measured size. Most guests' measurements are of the triple product, which includes segregation, and were compared with the route's top over the guest in the perfect crystal. The median of three of our higher-energy boundaries stood for a polycrystal. Each was taken in its easiest direction, though a real polycrystal needs the harder ones too."], "members": [{"member": "Σ11 (113)[1-10] symmetric tilt boundary", "r²SCAN": -1.09, "PBEsol": -1.25, "RPBE": -1.03}, {"member": "Σ5 (210)[001] symmetric tilt boundary", "r²SCAN": -1.97, "PBEsol": -2.21, "RPBE": -1.83}, {"member": "Σ5 (310)[001] symmetric tilt boundary", "note": "For V as an interstitial, or on a site beside an interstitial Rh atom, at the boundary: its highest hop along [001] moves 7 atoms at once, by 9.3 Å in all, in a cell only 9.7 Å wide, so its barrier may depend on that width.", "r²SCAN": -2.19, "PBEsol": -2.51, "RPBE": -2.07}], "agreement": {"margin": 0.05, "all methods": {"on_each_member's_sign": {"agree": 3, "disagree": 0}, "on_each_pair's_order": {"agree": 3, "disagree": 0}}, "PBEsol against r²SCAN": {"on_each_member's_sign": {"agree": 3, "disagree": 0}, "on_each_pair's_order": {"agree": 3, "disagree": 0}, "mean_difference": -0.24, "mean_absolute_difference_as_percent_of_the_mean_size": 13.7, "mean_absolute_difference_in_changes_between_members_as_percent_of_their_mean_size": 14.5}, "RPBE against r²SCAN": {"on_each_member's_sign": {"agree": 3, "disagree": 0}, "on_each_pair's_order": {"agree": 3, "disagree": 0}, "mean_difference": 0.107, "mean_absolute_difference_as_percent_of_the_mean_size": 6.1, "mean_absolute_difference_in_changes_between_members_as_percent_of_their_mean_size": 7.3}}}]}